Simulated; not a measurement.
{"series": "Wet etching by HF with H₃O⁺, with 3 further water molecules: Ge–SiH₃, with OH or SiH₃ on the centre", "what_changes": "the number of SiH₃ groups on the centre", "about": "These values are gathered from the members' own records, and the series may have further members that aren't given here. A pair of members is compared in the methods that have both. The methods disagree on it if two put it in opposite orders, each by more than any stated margin, and it's otherwise too close to tell if one is within that margin. Signs are counted likewise. A percentage is null where the mean size is within the margin. Agreement between methods doesn't show that they're right.", "quantities": [{"quantity": "the free-energy barrier at 25 °C, in kJ/mol, as the largest rise from the separate reactants, their complex or an intermediate", "methods_and_checks": ["Each cluster is a free molecule, whose name gives the bond that breaks after a dash, or as atoms 1 and 2 of its SMILES, and one step's rate isn't a film's etch rate. The functionals' values are def2-TZVPD single points by PySCF 2.15.1, in SMD water unless another continuum is named, on B3LYP-D4's structures, which a learned potential proposed, and with B3LYP-D4's vibrations. Any CCSD(T) is Psi4 1.11's DLPNO, with MP2's correction to the basis limit and ωB97M-V's solvation. The separate reactants are the cluster alone, and the etchant with its waters, each at 1 mol/L but for water, which is pure. Every method's barrier is along the path whose top is the lowest found by ωB97M-V, though it may start from a minimum beside that path, and every method's highest free energy is on that same path, which needn't be the lowest by the other methods. These calculations missed their check against measurements. ωB97M-V's barriers are 13 kJ/mol (17%) off on average for molecules in water, and order 49 of 53 clearly different pairs rightly, but its differences are about as far off as the measured ones are large. Against films' etch rates it's 27 kJ/mol (30%) off for Si, Ge and their compounds, and 44 (54%) too low for metals' oxides. It orders only 24 of 35 clear pairs of films rightly, and wrongly makes nitride faster than silica in dilute HF, and Ge slower than Si in H₂O₂.", "The etchant's parts start together, and the cost of bringing them together from a dilute bath is left out."], "members": [{"member": "Ge(OH)₃–SiH₃", "note": "Associative. Its zero leaves out the coming together of HF and H₃O⁺ from a dilute bath, whose free energy is +21 kJ/mol by ωB97M-V at 1 mol/L, from three waters round each.", "ωB97M-V": 195.3, "PBE0-D3(BJ)": 188.3, "r²SCAN-D4": 186.0, "LC-ωPBE-D3(BJ)": 207.2, "ωB97M-V in C-PCM": 211.8}, {"member": "Ge(SiH₃)(OH)₂–SiH₃", "note": "Associative. Its zero leaves out the coming together of HF and H₃O⁺ from a dilute bath, whose free energy is +21 kJ/mol by ωB97M-V at 1 mol/L, from three waters round each.", "ωB97M-V": 161.9, "PBE0-D3(BJ)": 158.2, "r²SCAN-D4": 157.3, "LC-ωPBE-D3(BJ)": 175.1, "ωB97M-V in C-PCM": 185.8}, {"member": "Ge(SiH₃)₂(OH)–SiH₃", "note": "Direct. Its zero leaves out the coming together of HF and H₃O⁺ from a dilute bath, whose free energy is +21 kJ/mol by ωB97M-V at 1 mol/L, from three waters round each.", "ωB97M-V": 162.9, "PBE0-D3(BJ)": 163.5, "r²SCAN-D4": 159.9, "LC-ωPBE-D3(BJ)": 177.2, "ωB97M-V in C-PCM": 171.1}, {"member": "Ge(SiH₃)₃–SiH₃", "note": "Direct. Its zero leaves out the coming together of HF and H₃O⁺ from a dilute bath, whose free energy is +21 kJ/mol by ωB97M-V at 1 mol/L, from three waters round each. Its record lists a doubt.", "ωB97M-V": 198.6, "PBE0-D3(BJ)": 201.2, "r²SCAN-D4": 194.0, "LC-ωPBE-D3(BJ)": 205.0, "ωB97M-V in C-PCM": 197.1}], "agreement": {"margin": 4.0, "all methods": {"on_each_member's_sign": {"agree": 4, "disagree": 0}, "on_each_pair's_order": {"agree": 4, "disagree": 2}}, "PBE0-D3(BJ) against ωB97M-V": {"on_each_member's_sign": {"agree": 4, "disagree": 0}, "on_each_pair's_order": {"agree": 4, "disagree": 0, "too_close_to_tell": 2}, "mean_difference": -1.88, "mean_absolute_difference_as_percent_of_the_mean_size": 1.9, "mean_absolute_difference_in_changes_between_members_as_percent_of_their_mean_size": 23.2}, "r²SCAN-D4 against ωB97M-V": {"on_each_member's_sign": {"agree": 4, "disagree": 0}, "on_each_pair's_order": {"agree": 4, "disagree": 0, "too_close_to_tell": 2}, "mean_difference": -5.38, "mean_absolute_difference_as_percent_of_the_mean_size": 3.0, "mean_absolute_difference_in_changes_between_members_as_percent_of_their_mean_size": 13.3}, "LC-ωPBE-D3(BJ) against ωB97M-V": {"on_each_member's_sign": {"agree": 4, "disagree": 0}, "on_each_pair's_order": {"agree": 4, "disagree": 0, "too_close_to_tell": 2}, "mean_difference": 11.4, "mean_absolute_difference_as_percent_of_the_mean_size": 6.4, "mean_absolute_difference_in_changes_between_members_as_percent_of_their_mean_size": 17.5}, "ωB97M-V in C-PCM against ωB97M-V": {"on_each_member's_sign": {"agree": 4, "disagree": 0}, "on_each_pair's_order": {"agree": 4, "disagree": 0, "too_close_to_tell": 2}, "mean_difference": 11.8, "mean_absolute_difference_as_percent_of_the_mean_size": 7.0, "mean_absolute_difference_in_changes_between_members_as_percent_of_their_mean_size": 59.3}}}, {"quantity": "the path's highest free energy above the separate reactants at 25 °C, in kJ/mol", "methods_and_checks": ["Each cluster is a free molecule, whose name gives the bond that breaks after a dash, or as atoms 1 and 2 of its SMILES, and one step's rate isn't a film's etch rate. The functionals' values are def2-TZVPD single points by PySCF 2.15.1, in SMD water unless another continuum is named, on B3LYP-D4's structures, which a learned potential proposed, and with B3LYP-D4's vibrations. Any CCSD(T) is Psi4 1.11's DLPNO, with MP2's correction to the basis limit and ωB97M-V's solvation. The separate reactants are the cluster alone, and the etchant with its waters, each at 1 mol/L but for water, which is pure. Every method's barrier is along the path whose top is the lowest found by ωB97M-V, though it may start from a minimum beside that path, and every method's highest free energy is on that same path, which needn't be the lowest by the other methods. These calculations missed their check against measurements. ωB97M-V's barriers are 13 kJ/mol (17%) off on average for molecules in water, and order 49 of 53 clearly different pairs rightly, but its differences are about as far off as the measured ones are large. Against films' etch rates it's 27 kJ/mol (30%) off for Si, Ge and their compounds, and 44 (54%) too low for metals' oxides. It orders only 24 of 35 clear pairs of films rightly, and wrongly makes nitride faster than silica in dilute HF, and Ge slower than Si in H₂O₂.", "The etchant's parts start together, and the cost of bringing them together from a dilute bath is left out."], "members": [{"member": "Ge(OH)₃–SiH₃", "ωB97M-V": 193.7, "PBE0-D3(BJ)": 188.3, "r²SCAN-D4": 186.0, "LC-ωPBE-D3(BJ)": 207.2, "ωB97M-V in C-PCM": 206.2}, {"member": "Ge(SiH₃)(OH)₂–SiH₃", "ωB97M-V": 159.0, "PBE0-D3(BJ)": 158.2, "r²SCAN-D4": 157.3, "LC-ωPBE-D3(BJ)": 175.1, "ωB97M-V in C-PCM": 177.2}, {"member": "Ge(SiH₃)₂(OH)–SiH₃", "ωB97M-V": 162.9, "PBE0-D3(BJ)": 163.5, "r²SCAN-D4": 159.9, "LC-ωPBE-D3(BJ)": 177.2, "ωB97M-V in C-PCM": 171.1}, {"member": "Ge(SiH₃)₃–SiH₃", "ωB97M-V": 198.6, "PBE0-D3(BJ)": 201.2, "r²SCAN-D4": 194.0, "LC-ωPBE-D3(BJ)": 205.0, "ωB97M-V in C-PCM": 197.1}], "agreement": {"margin": 4.0, "all methods": {"on_each_member's_sign": {"agree": 4, "disagree": 0}, "on_each_pair's_order": {"agree": 4, "disagree": 2}}, "PBE0-D3(BJ) against ωB97M-V": {"on_each_member's_sign": {"agree": 4, "disagree": 0}, "on_each_pair's_order": {"agree": 5, "disagree": 0, "too_close_to_tell": 1}, "mean_difference": -0.75, "mean_absolute_difference_as_percent_of_the_mean_size": 1.3, "mean_absolute_difference_in_changes_between_members_as_percent_of_their_mean_size": 17.0}, "r²SCAN-D4 against ωB97M-V": {"on_each_member's_sign": {"agree": 4, "disagree": 0}, "on_each_pair's_order": {"agree": 5, "disagree": 0, "too_close_to_tell": 1}, "mean_difference": -4.25, "mean_absolute_difference_as_percent_of_the_mean_size": 2.4, "mean_absolute_difference_in_changes_between_members_as_percent_of_their_mean_size": 13.1}, "LC-ωPBE-D3(BJ) against ωB97M-V": {"on_each_member's_sign": {"agree": 4, "disagree": 0}, "on_each_pair's_order": {"agree": 4, "disagree": 0, "too_close_to_tell": 2}, "mean_difference": 12.6, "mean_absolute_difference_as_percent_of_the_mean_size": 7.0, "mean_absolute_difference_in_changes_between_members_as_percent_of_their_mean_size": 20.0}, "ωB97M-V in C-PCM against ωB97M-V": {"on_each_member's_sign": {"agree": 4, "disagree": 0}, "on_each_pair's_order": {"agree": 4, "disagree": 1, "too_close_to_tell": 1}, "mean_difference": 9.35, "mean_absolute_difference_as_percent_of_the_mean_size": 5.7, "mean_absolute_difference_in_changes_between_members_as_percent_of_their_mean_size": 42.4}}}]}